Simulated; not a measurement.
{"formula": "Y5Ru4Si14", "space_group": "P2_1/c", "property": "orbital make-up of the electronic states", "method": {"name": "r²SCAN, with Löwdin's projections of the states", "program": "our DFT code", "known_error": "In our tests on 61 crystals, our DFT code and VASP agreed within 0.05 eV on a centre and 1 point on a share nine times in ten, but another choice of orbitals often changes a share by 10 to 60% of itself, and typically moves a centre by 0.1 eV, or by 0.3 for an early metal's d and 0.7 for a metal's p."}, "notes": ["Our DFT code projects the states on free atoms' orbitals, made orthogonal by Löwdin's method, and our own script averages over energy, so counts and shares are approximate.", "A shell's centre is the mean energy of the middle 80% of its filled states, over all its element's atoms, and its marks are the means around their 10% and 90% points. Its count includes its share of the bonds, so a formally empty shell has one too.", "Energies are from the Fermi level, and states are counted down to −12 eV, or −17 for Y 4d and Si 3p. A shell may have gaps between its marks, so its centre is a mean and needn't be a level. Weight in a distant band can pull a mark far out, and the centre too.", "Densities of states are of both spins, and are converged to about 5%, except beside narrow peaks and in dips. Those at the Fermi level are averaged over about 0.1 eV, so beside a steep edge they take in its tail.", "The rest of the states lies in shells that aren't named, such as most elements' outer s, or in no orbital, as between the atoms. Most metals' empty p shells aren't projected on, so their neighbours' counts and shares take in part of that weight.", "The d shell of Y is wide enough to take in part of the neighbours' states, so its weight in the filled states and at the Fermi level can be too high."], "structure": {"cell": {"a": 12.815, "b": 8.011, "c": 7.899, "beta": 98.51}, "sites": [["Y", "2a", 0, 0, 0], ["Y", "4e", 0.3617, 0.2448, 0.3426], ["Y", "4e", 0.3627, 0.7484, 0.3364], ["Ru", "4e", -0.0005, 0.1259, 0.6292], ["Ru", "4e", 0.2525, 0.5, 0.5603], ["Si", "4e", -0.0003, 0.1665, 0.3354], ["Si", "4e", 0.1763, 0.2219, 0.5492], ["Si", "4e", 0.1767, 0.7216, 0.0367], ["Si", "4e", 0.1767, 0.0065, 0.7628], ["Si", "4e", 0.1767, 0.5061, 0.8217], ["Si", "4e", 0.4395, 0.5006, 0.6057], ["Si", "4e", 0.4494, 0.0004, 0.6152]], "relaxed_in": "r²SCAN", "starting_structure": "a guess, made by putting other elements into another crystal's structure, and relaxing or resizing it with learned potentials"}, "values": {"filled_shells": {"Y 4d": {"electrons_per_atom": 2.2, "centre_eV": -2.81, "lower_mark_eV": -7.8, "upper_mark_eV": -0.5}, "Ru 4d": {"electrons_per_atom": 7.5, "centre_eV": -2.8, "lower_mark_eV": -5.5, "upper_mark_eV": -0.9}, "Si 3p": {"electrons_per_atom": 2.8, "centre_eV": -3.47, "lower_mark_eV": -7.9, "upper_mark_eV": -0.9}}, "states_at_the_fermi_level_per_eV_per_atom": 0.33, "mean_states_per_eV_per_atom_in_ranges_from_the_fermi_level": {"−1.5 to 0 eV": 0.53, "−0.3 to 0 eV": 0.39, "0 to 0.3 eV": 0.27, "0 to 1.5 eV": 0.26}, "shares_at_the_fermi_level_percent": {"Si 3p": 37, "Y 4d": 29, "Ru 4d": 24, "the rest": 10}, "states_at_the_fermi_level_per_eV_per_atom_of_its_element": {"Y 4d": 0.45, "Ru 4d": 0.45, "Si 3p": 0.2}}, "ground_state": {"method": "r²SCAN", "program": "our DFT code", "energy_above_hull_meV_per_atom": 0, "magnetic_order": "none"}, "notes_on_the_results": {"notes": ["Within 1.5 eV of the Fermi level the density of states, per eV and atom and averaged over about 0.1 eV, is highest (0.71) at −1.20 eV. Within 1.5 eV of the Fermi level it is lowest (0.13) at +0.55 eV."]}, "run_times": {"this_property": ["Our DFT code, r²SCAN single point with density of states (46 atoms, 75 k-points, 432-point k-mesh for the density of states): 6.8 min on 16 vCPUs (Intel Xeon)."]}}